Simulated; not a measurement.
{"subject": "Diffusion of Mo along the (10-13)[1-210] symmetric tilt boundary of Ru (hcp)", "series": ["Solutes and the host's own atoms diffusing along the (10-13)[1-210] symmetric tilt boundary of Ru (hcp), in which the moving element changes", "Diffusion of Mo along grain boundaries of Ru (hcp), in which the boundary changes", "Diffusion of Mo along the (10-13)[1-210] symmetric tilt boundary of metals, in which the host changes"], "method": "Plane-wave PAW r²SCAN, at a cutoff of 450 eV, with no spin–orbit coupling, zero-point energy, tunnelling or entropy. The periodic cell has 132 sites and one defect, 8.1 Å from its images. Its size is fixed, as are the atoms at its second boundary, 13.5 Å away. The perfect crystal's cell has 96 sites, and meshes that are about as dense. A learned potential proposed the defect's forms and the hops between them, some of several atoms at once, within about 4.5 Å of the boundary. An optimiser of ours then relaxed on r²SCAN's forces the forms that might be lowest, and the forms and saddles of the lowest routes, aiming at 0.03 eV/Å, on 6 k-points and with a Gaussian smearing of 0.25 eV. Those runs had no spin. It passed by those of the host's hops that the potential, corrected by the case's DFT results, put about 0.3 eV or more under their route's top. Hops in which atoms pass from site to site in a ring round the cell were left out. Each relaxed hop was traced from end to end, in steps that move no atom by more than about 1 Å, so a short one may have no points but its ends and its top. No frequencies were calculated. Each energy is a single point on 30 k-points, with a search for lower electronic states, extrapolated from a smearing of 0.15 eV. There the program solves a few k-points and interpolates to the rest, and the search's trials take a coarser mesh. The other methods are such single points on r²SCAN's deciding structures, on 30 k-points, scaled to their own volume of Ru: PBEsol (360 eV, lengths × 0.9954) and RPBE (360 eV, lengths × 1.0116). Lengths, charges and moments are r²SCAN's. A route is a chain of hops that carries Mo on without end, at least partly along the named direction, and its migration barrier is its highest point over that defect's lowest form. A guest and its vacancy or extra atom travel together, within about half the cell's width, so routes on which they part are left out. Each activation energy counts from the lowest state in its own cell, so where the boundary binds the mover it can have a higher one than the crystal and still carry more. An activation energy adds the cost of forming that defect from the lowest state of Mo in the same cell, with the host's atoms taken from or given to the perfect crystal.", "known_errors": "In random cases without a gap, a second search, twice as hard and on another potential, changed the easiest direction's value by 0.03 eV on average (2% of the mean value), and by over 0.1 eV in 4 of 32, and the other direction's by 0.02 eV on average (1% of the mean value), and by over 0.1 eV in 3 of 32. In tests, mostly of metals' grain boundaries, a new search in a cell of about twice the area changed the easiest direction's value by 0.15 eV on average (8% of the mean value), and by over 0.1 eV in 7 of 12, and the other direction's by 0.13 eV on average (6% of the mean value), and by over 0.1 eV in 3 of 11. One ordered boundary or interface at 0 K isn't a real one, which is more disordered and has many routes.", "lab_check": "This sort missed its lab check, of activation energies in metals. Differences between guests in one metal were off by 0.41 eV, or 148% of their measured size. Differences between metals' self-diffusion were off by 0.50 eV, or 54% of their measured size. Most guests' measurements are of the triple product, which includes segregation, and were compared with the route's top over the guest in the perfect crystal. The median of three of our higher-energy boundaries stood for a polycrystal. Each was taken in its easiest direction, though a real polycrystal needs the harder ones too.", "clean_boundary": {"method": "r²SCAN", "crystal": "hcp", "disorientation_deg": 62.47, "energy_J_m2": 0.772, "excess_volume_A": 0.11, "work_of_separation_J_m2": 5.85, "roomiest_hole_radius_A": 2.06, "roomiest_hole_radius_in_the_bulk_A": 1.89, "repeat_in_coincidence_cells": 1, "found_by": "A search of 1,768 trials on interatomic potentials, ranked by the learned PET-MAD, varied the grains' slide, the boundary's number of atoms and its repeat, at the crystal's composition. r²SCAN relaxed the lowest candidates, and this is the lowest of those that ended soundly, or the simplest that ties with it."}, "in_the_perfect_crystal": [{"defect": "Mo on a site", "searched": {"PET-MAD": {"starts": 5, "forms": 1}, "r²SCAN": {"forms": 1}}, "forms": [{"form": "A", "Mo": {"neighbours_A": {"Ru": [2.65, 2.65, 2.65, 2.65, 2.65, 2.65, 2.72, 2.72, 2.72, 2.72, 2.72, 2.72]}, "next_atom_beyond_those_A": 3.78, "Voronoi_volume_A3": 13.7, "from_the_nearest_Ru_site_A": 0.0, "Bader_charge_e": 0.85}, "over_the_lowest_form_eV": {"r²SCAN": 0.0}}], "lowest_form_over_the_lowest_state_of_Mo_here_eV": {"r²SCAN": 0.0, "PBEsol": 0.0, "RPBE": 0.0}}, {"defect": "Mo in place of Ru, with one Ru vacancy", "searched": {"PET-MAD": {"starts": 40, "forms": 15, "paths": 56}, "r²SCAN": {"forms": 11, "paths": 4, "further_tops_looked_at": 10}}, "forms": [{"form": "A", "Mo": {"neighbours_A": {"Ru": [2.64, 2.65, 2.65, 2.66, 2.67, 2.68, 2.69, 2.71, 2.71, 2.72, 2.73, 2.73]}, "next_atom_beyond_those_A": 3.76, "Voronoi_volume_A3": 13.7, "from_the_nearest_Ru_site_A": 0.03, "Bader_charge_e": 0.86}, "emptiest_Ru_site_before_it_was_emptied": {"neighbours_A": {"Ru": [2.64, 2.64, 2.64, 2.64, 2.64, 2.64, 2.7, 2.7, 2.7, 2.7, 2.7, 2.7]}, "next_atom_beyond_those_A": 3.78, "Voronoi_volume_A3": 13.5}, "nearest_atom_to_that_site_now_A": 2.59, "Mo_to_that_A": 5.02, "over_the_lowest_form_eV": {"r²SCAN": 0.0}}, {"form": "B", "Mo": {"neighbours_A": {"Ru": [2.65, 2.65, 2.65, 2.65, 2.65, 2.65, 2.72, 2.72, 2.72, 2.72, 2.74, 2.74]}, "next_atom_beyond_those_A": 3.77, "Voronoi_volume_A3": 13.7, "from_the_nearest_Ru_site_A": 0.0, "Bader_charge_e": 0.87}, "emptiest_Ru_site_before_it_was_emptied": {"neighbours_A": {"Ru": [2.64, 2.64, 2.64, 2.64, 2.64, 2.64, 2.7, 2.7, 2.7, 2.7, 2.7, 2.7]}, "next_atom_beyond_those_A": 3.78, "Voronoi_volume_A3": 13.5}, "nearest_atom_to_that_site_now_A": 2.61, "Mo_to_that_A": 5.41, "over_the_lowest_form_eV": {"r²SCAN": 0.0}}, {"form": "C", "Mo": {"neighbours_A": {"Ru": [2.62, 2.62, 2.63, 2.63, 2.68, 2.69, 2.69, 2.72, 2.72, 2.78, 2.78]}, "next_atom_beyond_those_A": 3.71, "Voronoi_volume_A3": 14.9, "from_the_nearest_Ru_site_A": 0.09, "Bader_charge_e": 0.83}, "emptiest_Ru_site_before_it_was_emptied": {"neighbours_A": {"Ru": [2.64, 2.64, 2.64, 2.64, 2.64, 2.64, 2.7, 2.7, 2.7, 2.7, 2.7, 2.7]}, "next_atom_beyond_those_A": 3.78, "Voronoi_volume_A3": 13.5}, "nearest_atom_to_that_site_now_A": 2.55, "Mo_to_that_A": 2.55, "over_the_lowest_form_eV": {"r²SCAN": 0.02}}, {"form": "D", "Mo": {"neighbours_A": {"Ru": [2.65, 2.65, 2.65, 2.65, 2.65, 2.65, 2.71, 2.72, 2.72, 2.72, 2.72, 2.76]}, "next_atom_beyond_those_A": 3.77, "Voronoi_volume_A3": 13.7, "from_the_nearest_Ru_site_A": 0.01, "Bader_charge_e": 0.85}, "emptiest_Ru_site_before_it_was_emptied": {"neighbours_A": {"Ru": [2.64, 2.64, 2.64, 2.64, 2.64, 2.64, 2.7, 2.7, 2.7, 2.7, 2.7, 2.7]}, "next_atom_beyond_those_A": 3.78, "Voronoi_volume_A3": 13.5}, "nearest_atom_to_that_site_now_A": 2.6, "Mo_to_that_A": 4.65, "over_the_lowest_form_eV": {"r²SCAN": 0.07}}, {"form": "E", "Mo": {"neighbours_A": {"Ru": [2.65, 2.65, 2.65, 2.65, 2.65, 2.65, 2.72, 2.72, 2.72, 2.72, 2.73, 2.73]}, "next_atom_beyond_those_A": 3.78, "Voronoi_volume_A3": 13.7, "from_the_nearest_Ru_site_A": 0.0, "Bader_charge_e": 0.85}, "emptiest_Ru_site_before_it_was_emptied": {"neighbours_A": {"Ru": [2.64, 2.64, 2.64, 2.64, 2.64, 2.64, 2.7, 2.7, 2.7, 2.7, 2.7, 2.7]}, "next_atom_beyond_those_A": 3.78, "Voronoi_volume_A3": 13.5}, "nearest_atom_to_that_site_now_A": 2.61, "Mo_to_that_A": 6.02, "over_the_lowest_form_eV": {"r²SCAN": 0.08}}], "lowest_form_over_the_lowest_state_of_Mo_here_eV": {"r²SCAN": 2.81, "PBEsol": 3.04, "RPBE": 2.65}, "main_hops": [{"hop": 1, "between_forms": ["C", "C"], "atoms_that_move_A": [["Mo", 2.46]], "Mo_at_the_top": {"neighbours_A": {"Ru": [2.44, 2.45, 2.45, 2.45]}, "next_atom_beyond_those_A": 2.99, "Voronoi_volume_A3": 17.3, "Bader_charge_e": 0.84}, "top_over_its_two_ends_eV": {"r²SCAN": [1.59, 1.59]}, "top_over_the_lowest_form_eV": {"r²SCAN": 1.61}}, {"hop": 2, "between_forms": ["C", "D"], "atoms_that_move_A": [["Ru", 2.67]], "Ru_at_the_top": {"neighbours_A": {"Ru": [2.39, 2.44, 2.44, 2.54, 2.8, 2.81, 2.84, 2.84]}, "next_atom_beyond_those_A": 3.45, "Voronoi_volume_A3": 16.7, "Bader_charge_e": 0.08}, "top_over_its_two_ends_eV": {"r²SCAN": [2.31, 2.27]}, "top_over_the_lowest_form_eV": {"r²SCAN": 2.34}}, {"hop": 3, "between_forms": ["E", "B"], "atoms_that_move_A": [["Ru", 2.58]], "Ru_at_the_top": {"neighbours_A": {"Ru": [2.45, 2.45, 2.45, 2.45]}, "next_atom_beyond_those_A": 2.94, "Voronoi_volume_A3": 17.2, "Bader_charge_e": 0.08}, "top_over_its_two_ends_eV": {"r²SCAN": [2.3, 2.37]}, "top_over_the_lowest_form_eV": {"r²SCAN": 2.37}}, {"hop": 4, "between_forms": ["E", "D"], "atoms_that_move_A": [["Ru", 2.68]], "Ru_at_the_top": {"neighbours_A": {"Ru": [2.39, 2.44, 2.44, 2.55, 2.79, 2.81, 2.81, 2.82]}, "next_atom_beyond_those_A": 3.47, "Voronoi_volume_A3": 16.7, "Bader_charge_e": 0.09}, "top_over_its_two_ends_eV": {"r²SCAN": [2.37, 2.38]}, "top_over_the_lowest_form_eV": {"r²SCAN": 2.45}}], "lowest_route_in_any_direction": {"hops_in_a_repeat": 14, "repeat_A": 4.26, "highest_hop": 4, "migration_barrier_eV": {"r²SCAN": 2.45, "PBEsol": 2.52, "RPBE": 2.25}}}, {"defect": "Mo as an interstitial, or on a site beside an interstitial Ru atom", "not_calculated": "The learned potential put this defect's forms, and any routes that it found, over 1 eV above another's."}], "at_the_boundary": [{"defect": "Mo on a site", "searched": {"PET-MAD": {"starts": 24, "forms": 8}, "r²SCAN": {"forms": 4}}, "forms": [{"form": "A", "Mo": {"height_A": 0.0, "neighbours_A": {"Ru": [2.72, 2.72, 2.73, 2.73, 2.73, 2.73, 2.75, 2.75, 2.75, 2.75, 2.75, 2.76]}, "next_atom_beyond_those_A": 3.82, "Voronoi_volume_A3": 14.8, "from_the_nearest_Ru_site_A": 0.05, "Bader_charge_e": 0.84}, "over_the_lowest_form_eV": {"r²SCAN": 0.0}}], "lowest_form_over_the_lowest_state_of_Mo_here_eV": {"r²SCAN": 0.0, "PBEsol": 0.0, "RPBE": 0.0}}, {"defect": "Mo in place of Ru, with one Ru vacancy", "searched": {"PET-MAD": {"starts": 174, "forms": 144, "paths": 310}, "r²SCAN": {"forms": 28, "paths": 16, "further_tops_looked_at": 15}}, "forms": [{"form": "A", "Mo": {"height_A": 0.01, "neighbours_A": {"Ru": [2.71, 2.72, 2.72, 2.72, 2.73, 2.73, 2.73, 2.74, 2.74, 2.76, 2.76, 2.78]}, "next_atom_beyond_those_A": 3.78, "Voronoi_volume_A3": 14.7, "from_the_nearest_Ru_site_A": 0.06, "Bader_charge_e": 0.83}, "emptiest_Ru_site_before_it_was_emptied": {"height_A": 1.26, "neighbours_A": {"Ru": [2.51, 2.6, 2.6, 2.6, 2.65, 2.65, 2.7, 2.7, 2.7, 2.7, 2.78]}, "next_atom_beyond_those_A": 3.69, "Voronoi_volume_A3": 13.8}, "nearest_atom_to_that_site_now_A": 2.38, "Mo_to_that_A": 3.84, "over_the_lowest_form_eV": {"r²SCAN": 0.0}}, {"form": "B", "Mo": {"height_A": 0.0, "neighbours_A": {"Ru": [2.66, 2.72, 2.72, 2.72, 2.72, 2.72, 2.73, 2.75, 2.75, 2.76, 2.76]}, "next_atom_beyond_those_A": 3.8, "Voronoi_volume_A3": 15.6, "from_the_nearest_Ru_site_A": 0.06, "Bader_charge_e": 0.81}, "emptiest_Ru_site_before_it_was_emptied": {"height_A": 1.26, "neighbours_A": {"Ru": [2.51, 2.6, 2.6, 2.6, 2.65, 2.65, 2.7, 2.7, 2.7, 2.7, 2.78]}, "next_atom_beyond_those_A": 3.69, "Voronoi_volume_A3": 13.8}, "nearest_atom_to_that_site_now_A": 2.38, "Mo_to_that_A": 2.73, "over_the_lowest_form_eV": {"r²SCAN": 0.02}}, {"form": "C", "Mo": {"height_A": 1.3, "neighbours_A": {"Ru": [2.62, 2.62, 2.63, 2.65, 2.67, 2.67, 2.7, 2.71, 2.72, 2.73, 2.79, 2.79]}, "next_atom_beyond_those_A": 3.75, "Voronoi_volume_A3": 13.8, "from_the_nearest_Ru_site_A": 0.04, "Bader_charge_e": 0.87}, "emptiest_Ru_site_before_it_was_emptied": {"height_A": 1.26, "neighbours_A": {"Ru": [2.51, 2.6, 2.6, 2.6, 2.65, 2.65, 2.7, 2.7, 2.7, 2.7, 2.78]}, "next_atom_beyond_those_A": 3.69, "Voronoi_volume_A3": 13.8}, "nearest_atom_to_that_site_now_A": 2.4, "Mo_to_that_A": 5.29, "over_the_lowest_form_eV": {"r²SCAN": 0.06}}, {"form": "D", "Mo": {"height_A": 1.23, "neighbours_A": {"Ru": [2.48, 2.59, 2.62, 2.64, 2.65, 2.65, 2.69, 2.74, 2.75, 2.75]}, "next_atom_beyond_those_A": 3.6, "Voronoi_volume_A3": 15.1, "from_the_nearest_Ru_site_A": 0.04, "Bader_charge_e": 0.83}, "emptiest_Ru_site_before_it_was_emptied": {"height_A": 1.26, "neighbours_A": {"Ru": [2.51, 2.6, 2.6, 2.6, 2.65, 2.65, 2.7, 2.7, 2.7, 2.7, 2.78]}, "next_atom_beyond_those_A": 3.69, "Voronoi_volume_A3": 13.8}, "nearest_atom_to_that_site_now_A": 2.38, "Mo_to_that_A": 2.72, "over_the_lowest_form_eV": {"r²SCAN": 0.09}}, {"form": "E", "Mo": {"height_A": 1.23, "neighbours_A": {"Ru": [2.47, 2.6, 2.62, 2.63, 2.65, 2.66, 2.7, 2.72, 2.74, 2.75, 2.76]}, "next_atom_beyond_those_A": 3.62, "Voronoi_volume_A3": 13.9, "from_the_nearest_Ru_site_A": 0.05, "Bader_charge_e": 0.82}, "emptiest_Ru_site_before_it_was_emptied": {"height_A": 1.26, "neighbours_A": {"Ru": [2.51, 2.6, 2.6, 2.6, 2.65, 2.65, 2.7, 2.7, 2.7, 2.7, 2.78]}, "next_atom_beyond_those_A": 3.69, "Voronoi_volume_A3": 13.8}, "nearest_atom_to_that_site_now_A": 2.38, "Mo_to_that_A": 3.68, "over_the_lowest_form_eV": {"r²SCAN": 0.22}}, {"form": "F", "Mo": {"height_A": 2.58, "neighbours_A": {"Ru": [2.6, 2.61, 2.63, 2.63, 2.64, 2.65, 2.71, 2.72, 2.73, 2.74, 2.78, 2.8]}, "next_atom_beyond_those_A": 3.72, "Voronoi_volume_A3": 13.7, "from_the_nearest_Ru_site_A": 0.04, "Bader_charge_e": 0.85}, "emptiest_Ru_site_before_it_was_emptied": {"height_A": 0.0, "neighbours_A": {"Ru": [2.63, 2.63, 2.64, 2.64, 2.64, 2.64, 2.7, 2.7, 2.7, 2.7, 2.7, 2.7]}, "next_atom_beyond_those_A": 3.77, "Voronoi_volume_A3": 13.4}, "nearest_atom_to_that_site_now_A": 2.56, "Mo_to_that_A": 3.73, "over_the_lowest_form_eV": {"r²SCAN": 0.44}}, {"form": "G", "Mo": {"height_A": 1.35, "neighbours_A": {"Ru": [2.61, 2.65, 2.65, 2.66, 2.66, 2.68, 2.68, 2.72, 2.73, 2.74, 2.81]}, "next_atom_beyond_those_A": 3.73, "Voronoi_volume_A3": 14.8, "from_the_nearest_Ru_site_A": 0.03, "Bader_charge_e": 0.84}, "emptiest_Ru_site_before_it_was_emptied": {"height_A": 2.62, "neighbours_A": {"Ru": [2.6, 2.6, 2.62, 2.62, 2.62, 2.63, 2.7, 2.7, 2.72, 2.72, 2.78, 2.78]}, "next_atom_beyond_those_A": 3.76, "Voronoi_volume_A3": 13.5}, "nearest_atom_to_that_site_now_A": 2.48, "Mo_to_that_A": 2.75, "over_the_lowest_form_eV": {"r²SCAN": 0.89}}, {"form": "H", "Mo": {"height_A": 2.59, "neighbours_A": {"Ru": [2.6, 2.62, 2.63, 2.63, 2.63, 2.64, 2.72, 2.73, 2.75, 2.76, 2.76]}, "next_atom_beyond_those_A": 3.72, "Voronoi_volume_A3": 14.7, "from_the_nearest_Ru_site_A": 0.04, "Bader_charge_e": 0.84}, "emptiest_Ru_site_before_it_was_emptied": {"height_A": 1.33, "neighbours_A": {"Ru": [2.6, 2.64, 2.64, 2.65, 2.65, 2.66, 2.7, 2.7, 2.71, 2.71, 2.78, 2.78]}, "next_atom_beyond_those_A": 3.75, "Voronoi_volume_A3": 13.7}, "nearest_atom_to_that_site_now_A": 2.56, "Mo_to_that_A": 2.74, "over_the_lowest_form_eV": {"r²SCAN": 1.07}}], "lowest_form_over_the_lowest_state_of_Mo_here_eV": {"r²SCAN": 2.0, "PBEsol": 2.19, "RPBE": 1.88}, "main_hops": [{"hop": 1, "between_forms": ["D", "D"], "atoms_that_move_A": [["Mo", 2.74]], "Mo_at_the_top": {"height_A": 0.96, "neighbours_A": {"Ru": [2.41, 2.51, 2.52, 2.56, 2.61, 2.75, 2.79, 3.05, 3.12]}, "next_atom_beyond_those_A": 3.44, "Voronoi_volume_A3": 16.6, "Bader_charge_e": 0.85, "moment_muB": 0.04}, "top_over_its_two_ends_eV": {"r²SCAN": [0.73, 0.73]}, "top_over_the_lowest_form_eV": {"r²SCAN": 0.81}}, {"hop": 2, "between_forms": ["E", "D"], "atoms_that_move_A": [["Ru", 2.25]], "Ru_at_the_top": {"height_A": 0.01, "neighbours_A": {"Ru": [2.44, 2.56, 2.59]}, "next_atom_beyond_those_A": 2.91, "Voronoi_volume_A3": 18.2, "Bader_charge_e": 0.09, "moment_muB": 1.09}, "top_over_its_two_ends_eV": {"r²SCAN": [1.04, 1.17]}, "top_over_the_lowest_form_eV": {"r²SCAN": 1.26}}, {"hop": 3, "between_forms": ["one that isn't listed", "F"], "atoms_that_move_A": [["Ru", 2.66]], "Ru_at_the_top": {"height_A": 0.64, "neighbours_A": {"Ru": [2.31, 2.42, 2.51, 2.58, 2.85, 2.96], "Mo": [2.87]}, "next_atom_beyond_those_A": 3.33, "Voronoi_volume_A3": 17.3, "Bader_charge_e": -0.0, "moment_muB": 0.41}, "top_over_the_lowest_form_eV": {"r²SCAN": 2.72}}, {"hop": 4, "between_forms": ["H", "G"], "atoms_that_move_A": [["Mo", 2.71]], "Mo_at_the_top": {"height_A": 1.98, "neighbours_A": {"Ru": [2.4, 2.44, 2.47, 2.64, 2.74, 2.76, 2.87, 2.88]}, "next_atom_beyond_those_A": 3.33, "Voronoi_volume_A3": 16.9, "Bader_charge_e": 0.86}, "top_over_its_two_ends_eV": {"r²SCAN": [1.7, 1.87]}, "top_over_the_lowest_form_eV": {"r²SCAN": 2.76}}, {"hop": 5, "between_forms": ["H", "F"], "atoms_that_move_A": [["Ru", 2.6]], "Ru_at_the_top": {"height_A": 0.66, "neighbours_A": {"Ru": [2.45, 2.45, 2.47, 2.58]}, "next_atom_beyond_those_A": 2.85, "Voronoi_volume_A3": 17.3, "Bader_charge_e": 0.02, "moment_muB": 0.55}, "top_over_its_two_ends_eV": {"r²SCAN": [1.73, 2.36]}, "top_over_the_lowest_form_eV": {"r²SCAN": 2.8}}], "lowest_route_along_[1-210]": {"hops_in_a_repeat": 5, "repeat_A": {"[1-210]": 2.7, "[30-3-2]": 0.0}, "highest_hop": 2, "migration_barrier_eV": {"r²SCAN": 1.26, "PBEsol": 1.29, "RPBE": 1.18}}, "lowest_route_along_[30-3-2]": {"hops_in_a_repeat": 16, "repeat_A": {"[1-210]": 1.35, "[30-3-2]": 8.22}, "highest_hop": 5, "migration_barrier_eV": {"r²SCAN": 2.8, "PBEsol": 2.91, "RPBE": 2.59}}}, {"defect": "Mo as an interstitial, or on a site beside an interstitial Ru atom", "not_calculated": "The learned potential put this defect's forms, and any routes that it found, over 1 eV above another's."}], "result": {"in the perfect crystal": {"carried_in_r²SCAN_by": "Mo in place of Ru, with one Ru vacancy", "activation_energy_eV": {"r²SCAN": 5.26, "PBEsol": 5.55, "RPBE": 4.9}}, "along [1-210]": {"carried_in_r²SCAN_by": "Mo in place of Ru, with one Ru vacancy", "activation_energy_eV": {"r²SCAN": 3.26, "PBEsol": 3.49, "RPBE": 3.06}}, "along [30-3-2]": {"carried_in_r²SCAN_by": "Mo in place of Ru, with one Ru vacancy", "activation_energy_eV": {"r²SCAN": 4.79, "PBEsol": 5.11, "RPBE": 4.48}}, "segregation_energy_eV_negative_if_bound": {"r²SCAN": -0.27, "PBEsol": -0.28, "RPBE": -0.23}, "easiest_top_over_the_lowest_state_in_the_perfect_crystal_eV": {"r²SCAN": 2.99, "PBEsol": 3.21, "RPBE": 2.83}, "easiest_direction_less_the_perfect_crystal_eV": {"r²SCAN": -2.0, "PBEsol": -2.07, "RPBE": -1.84}, "agreement": "The methods agree on the sign. In r²SCAN, PBEsol and RPBE the activation energy is lower along the boundary. They span 0.23 eV, or 11% of the largest.", "with_the_segregation_energy_counted": {"about": "That difference plus the segregation energy is the change in the activation energy of the flux of Mo, while it's dilute and in equilibrium with the perfect crystal. A strongly bound one soon fills its sites, and then gains less.", "easiest_direction_less_the_perfect_crystal_eV": {"r²SCAN": -2.27, "PBEsol": -2.34, "RPBE": -2.07}, "agreement": "The methods agree on the sign. In r²SCAN, PBEsol and RPBE that flux has a lower activation energy along the boundary. They span 0.27 eV, or 12% of the largest."}, "log10_rates": {"about": "The common logarithm of (kT/h) exp(−E/kT), per second, with that activation energy as E. The prefactor is assumed, and entropies and correlation are left out, so it may be off by a few powers of ten.", "at_100_C": {"easiest direction": {"r²SCAN": -31.1, "PBEsol": -34.2, "RPBE": -28.4, "spread": 5.8}, "perfect crystal": {"r²SCAN": -58.2, "PBEsol": -62.1, "RPBE": -53.3, "spread": 8.8}}, "at_400_C": {"easiest direction": {"r²SCAN": -11.3, "PBEsol": -13.0, "RPBE": -9.8, "spread": 3.2}, "perfect crystal": {"r²SCAN": -26.2, "PBEsol": -28.4, "RPBE": -23.5, "spread": 4.9}}}}, "structures": {"of": "Mo in place of Ru, with one Ru vacancy, at the boundary, relaxed in r²SCAN", "cell_A": [[8.1123, 0.0, 0.0], [4.0562, 8.2173, 0.0], [0.0, 0.0, 26.9493]], "boundary_at_z_A": 13.47, "symbols": "Ru Ru Ru Ru Ru Ru Ru Ru Ru Ru Ru Ru Ru Ru Ru Ru Ru Ru Ru Ru Ru Ru Ru Ru Ru Ru Ru Ru Ru Ru Ru Ru Ru Ru Ru Ru Ru Ru Ru Ru Ru Ru Ru Ru Ru Ru Ru Ru Ru Ru Ru Ru Ru Ru Ru Ru Ru Ru Ru Ru Ru Ru Ru Ru Ru Ru Ru Ru Ru Ru Ru Ru Ru Ru Ru Ru Ru Ru Ru Ru Ru Ru Ru Ru Ru Ru Ru Ru Ru Ru Ru Ru Ru Ru Ru Ru Ru Ru Ru Ru Ru Ru Ru Ru Ru Ru Ru Ru Ru Ru Ru Ru Ru Ru Ru Ru Ru Ru Ru Ru Ru Ru Ru Ru Ru Ru Ru Ru Ru Ru Mo", "lowest_form_A": [[2.03, 3.55, 0.0], [-0.68, 7.32, 0.0], [2.03, 1.07, 1.26], [0.68, 5.48, 1.33], [0.68, 5.48, 25.62], [2.03, 1.07, 25.69], [4.73, 3.55, 0.0], [2.03, 7.32, 0.0], [4.73, 1.07, 1.26], [3.38, 5.48, 1.33], [3.38, 5.48, 25.62], [4.73, 1.07, 25.69], [7.44, 3.55, 0.0], [4.73, 7.32, 0.0], [7.44, 1.07, 1.26], [6.08, 5.48, 1.33], [6.08, 5.48, 25.62], [7.44, 1.07, 25.69], [0.67, 3.08, 2.33], [-0.68, 7.54, 2.62], [-0.68, 5.1, 3.58], [2.03, 1.34, 3.85], [0.68, 7.11, 4.83], [0.68, 3.34, 5.0], [0.67, 0.89, 6.05], [-0.68, 5.34, 6.24], [2.03, 2.9, 7.25], [0.69, 7.34, 7.46], [0.68, 4.89, 8.48], [0.67, 1.12, 8.67], [-0.66, 6.89, 9.65], [2.03, 3.13, 9.9], [2.02, 0.7, 10.86], [0.69, 5.15, 11.15], [0.68, 2.74, 12.14], [-0.7, 7.16, 12.22], [2.04, 0.91, 13.47], [-0.68, 7.16, 14.72], [0.66, 2.71, 14.8], [0.68, 5.12, 15.79], [2.03, 0.68, 16.1], [2.03, 3.12, 17.04], [-0.68, 6.87, 17.3], [0.67, 1.11, 18.28], [0.68, 4.88, 18.46], [0.68, 7.32, 19.48], [2.03, 2.88, 19.7], [-0.68, 5.33, 20.71], [0.68, 0.89, 20.91], [0.68, 3.33, 21.94], [0.68, 7.1, 22.12], [2.03, 1.34, 23.1], [-0.68, 5.1, 23.37], [-0.68, 7.54, 24.33], [0.68, 3.08, 24.62], [3.38, 3.08, 2.33], [2.03, 7.54, 2.62], [2.03, 5.1, 3.58], [4.73, 1.35, 3.85], [3.38, 7.11, 4.83], [3.38, 3.34, 5.0], [3.38, 0.89, 6.06], [2.03, 5.33, 6.24], [4.73, 2.91, 7.26], [3.37, 7.34, 7.46], [3.37, 4.9, 8.48], [3.39, 1.12, 8.67], [2.03, 6.93, 9.72], [4.72, 3.15, 9.91], [4.75, 0.67, 10.86], [3.37, 5.15, 11.16], [3.37, 2.74, 12.14], [2.04, 4.65, 13.51], [4.73, 0.9, 13.46], [2.02, 7.12, 14.6], [3.39, 2.71, 14.79], [3.39, 5.12, 15.78], [4.74, 0.67, 16.08], [4.73, 3.11, 17.05], [2.03, 6.88, 17.23], [3.39, 1.11, 18.28], [3.38, 4.88, 18.46], [3.37, 7.32, 19.49], [4.73, 2.89, 19.7], [2.03, 5.32, 20.71], [3.38, 0.88, 20.9], [3.38, 3.33, 21.94], [3.38, 7.1, 22.12], [4.73, 1.34, 23.1], [2.03, 5.1, 23.37], [2.03, 7.54, 24.32], [3.38, 3.08, 24.62], [6.08, 3.08, 2.33], [4.73, 7.54, 2.62], [4.73, 5.1, 3.58], [7.44, 1.35, 3.84], [6.08, 7.11, 4.83], [6.08, 3.34, 5.02], [6.08, 0.9, 6.05], [4.73, 5.34, 6.23], [7.44, 2.91, 7.26], [6.08, 7.33, 7.46], [6.08, 4.89, 8.48], [6.08, 1.13, 8.68], [4.72, 6.89, 9.65], [7.45, 3.14, 9.92], [7.42, 0.67, 10.87], [6.08, 5.13, 11.15], [6.09, 2.71, 12.15], [4.77, 7.14, 12.23], [4.71, 4.68, 13.46], [7.44, 0.91, 13.46], [4.75, 7.14, 14.72], [6.09, 2.7, 14.8], [6.08, 5.12, 15.8], [7.43, 0.66, 16.06], [7.44, 3.11, 17.04], [4.74, 6.88, 17.31], [6.09, 1.11, 18.28], [6.08, 4.88, 18.47], [6.09, 7.32, 19.5], [7.44, 2.89, 19.7], [4.73, 5.33, 20.72], [6.08, 0.89, 20.9], [6.08, 3.34, 21.94], [6.08, 7.1, 22.12], [7.44, 1.34, 23.1], [4.73, 5.1, 23.37], [4.73, 7.54, 24.33], [6.08, 3.08, 24.62], [-0.67, 4.72, 13.46]], "top_of_the_easiest_route_A": [[2.03, 3.55, 0.0], [-0.68, 7.32, 0.0], [2.03, 1.07, 1.26], [0.68, 5.48, 1.33], [0.68, 5.48, 25.62], [2.03, 1.07, 25.69], [4.73, 3.55, 0.0], [2.03, 7.32, 0.0], [4.73, 1.07, 1.26], [3.38, 5.48, 1.33], [3.38, 5.48, 25.62], [4.73, 1.07, 25.69], [7.44, 3.55, 0.0], [4.73, 7.32, 0.0], [7.44, 1.07, 1.26], [6.08, 5.48, 1.33], [6.08, 5.48, 25.62], [7.44, 1.07, 25.69], [0.67, 3.08, 2.33], [-0.68, 7.54, 2.62], [-0.68, 5.1, 3.58], [2.03, 1.34, 3.85], [0.68, 7.1, 4.83], [0.68, 3.34, 5.01], [0.67, 0.89, 6.06], [-0.68, 5.34, 6.24], [2.03, 2.89, 7.25], [0.69, 7.33, 7.47], [0.68, 4.89, 8.5], [0.67, 1.12, 8.67], [-0.67, 6.88, 9.66], [2.03, 3.12, 9.89], [2.01, 0.68, 10.87], [0.71, 5.16, 11.2], [0.67, 2.71, 12.14], [-0.67, 4.66, 13.5], [2.01, 0.92, 13.49], [-0.67, 7.12, 14.72], [0.67, 2.71, 14.81], [0.7, 5.15, 15.76], [2.03, 0.67, 16.08], [2.03, 3.12, 17.05], [-0.66, 6.89, 17.3], [0.67, 1.12, 18.27], [0.68, 4.88, 18.46], [0.69, 7.33, 19.48], [2.03, 2.89, 19.7], [-0.67, 5.33, 20.71], [0.68, 0.89, 20.89], [0.68, 3.34, 21.94], [0.68, 7.1, 22.12], [2.03, 1.34, 23.1], [-0.68, 5.1, 23.37], [-0.68, 7.54, 24.32], [0.67, 3.08, 24.62], [3.38, 3.08, 2.33], [2.03, 7.54, 2.62], [2.03, 5.1, 3.58], [4.73, 1.34, 3.85], [3.38, 7.1, 4.83], [3.38, 3.34, 5.01], [3.38, 0.89, 6.06], [2.03, 5.33, 6.25], [4.73, 2.9, 7.26], [3.37, 7.33, 7.47], [3.37, 4.88, 8.49], [3.39, 1.12, 8.7], [2.03, 6.92, 9.71], [4.71, 3.14, 9.91], [4.76, 0.65, 10.9], [3.37, 5.14, 11.18], [3.37, 2.7, 12.14], [1.95, 6.97, 13.49], [2.02, 4.53, 13.48], [4.73, 0.97, 13.49], [3.37, 2.72, 14.81], [3.37, 5.15, 15.76], [4.76, 0.66, 16.08], [4.72, 3.14, 17.04], [2.03, 6.92, 17.24], [3.39, 1.12, 18.27], [3.38, 4.89, 18.45], [3.37, 7.33, 19.48], [4.73, 2.9, 19.69], [2.03, 5.33, 20.7], [3.38, 0.89, 20.89], [3.38, 3.34, 21.94], [3.38, 7.1, 22.12], [4.73, 1.34, 23.1], [2.03, 5.1, 23.37], [2.03, 7.54, 24.32], [3.38, 3.08, 24.62], [6.08, 3.08, 2.33], [4.73, 7.54, 2.62], [4.73, 5.1, 3.58], [7.44, 1.34, 3.85], [6.08, 7.1, 4.83], [6.08, 3.33, 5.02], [6.08, 0.89, 6.05], [4.73, 5.34, 6.24], [7.44, 2.91, 7.26], [6.08, 7.33, 7.46], [6.08, 4.89, 8.49], [6.08, 1.12, 8.68], [4.72, 6.88, 9.66], [7.44, 3.14, 9.91], [7.41, 0.67, 10.86], [6.07, 5.12, 11.16], [6.08, 2.72, 12.15], [4.68, 7.13, 12.23], [4.72, 4.67, 13.48], [7.43, 0.92, 13.48], [4.76, 7.13, 14.71], [6.08, 2.72, 14.82], [6.09, 5.13, 15.79], [7.42, 0.65, 16.08], [7.45, 3.13, 17.04], [4.72, 6.88, 17.3], [6.09, 1.12, 18.27], [6.09, 4.88, 18.46], [6.09, 7.32, 19.48], [7.44, 2.9, 19.69], [4.73, 5.34, 20.71], [6.08, 0.89, 20.9], [6.08, 3.33, 21.93], [6.08, 7.1, 22.12], [7.44, 1.34, 23.1], [4.73, 5.1, 23.37], [4.73, 7.54, 24.32], [6.08, 3.08, 24.62], [-0.71, 7.12, 12.24]]}, "run_times": ["search for forms and paths on the learned potential PET-MAD, 17 runs (95 to 132 atoms): 3 to 3,788 s each on 8 vCPUs (AMD EPYC, Intel Xeon).", "search for forms and paths on the learned potential PET-MAD, 2 runs (131 to 133 atoms): 607 to 3,578 s each on 16 vCPUs (Intel Xeon).", "force constants on the learned potential PET-MAD, from which DFT's optimiser starts, 17 runs (131 to 132 atoms): 31 to 165 s each on 8 vCPUs (AMD EPYC, Intel Xeon).", "r²SCAN relaxations of forms, paths and saddles in the DFT code, 18 runs (131 to 132 atoms): 14 to 114 s each on one H100.", "r²SCAN single point, with a search for lower electronic states, in the DFT code, 14 runs (131 to 132 atoms): 48 to 69 s each on one H100.", "PBEsol stresses of the perfect crystal, for its lattice, in the DFT code (2 atoms): 13 s on 16 vCPUs (AMD EPYC).", "PBEsol single point, with a search for lower electronic states, in the DFT code, 6 runs (131 to 132 atoms): 22 to 30 s each on one H100.", "RPBE stresses of the perfect crystal, for its lattice, in the DFT code (2 atoms): 13 s on 16 vCPUs (AMD EPYC).", "RPBE single point, with a search for lower electronic states, in the DFT code, 6 runs (131 to 132 atoms): 24 to 48 s each on one H100.", "r²SCAN single point, with a search for lower electronic states, in the DFT code (132 atoms): 51 s on one H200.", "PBEsol single point, with a search for lower electronic states, in the DFT code (132 atoms): 24 s on one H200.", "RPBE single point, with a search for lower electronic states, in the DFT code (132 atoms): 26 s on one H200.", "r²SCAN relaxations of forms, paths and saddles in the DFT code, 18 runs (95 to 96 atoms): 211 to 2,832 s each on 8 vCPUs (AMD EPYC, Intel Xeon).", "r²SCAN single point, with a search for lower electronic states, in the DFT code, 11 runs (95 to 96 atoms): 617 to 3,116 s each on 8 vCPUs (AMD EPYC, Intel Xeon).", "PBEsol single point, with a search for lower electronic states, in the DFT code, 5 runs (95 to 96 atoms): 238 to 910 s each on 8 vCPUs (AMD EPYC, Intel Xeon).", "RPBE single point, with a search for lower electronic states, in the DFT code, 5 runs (95 to 96 atoms): 251 to 1,050 s each on 8 vCPUs (AMD EPYC, Intel Xeon)."]}